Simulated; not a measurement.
{"formula": "Sn2B2O5", "space_group": "P1", "property": "orbital make-up of the electronic states", "method": {"name": "r²SCAN, with Löwdin's projections of the states", "program": "our DFT code", "known_error": "In our tests on 61 crystals, our DFT code and VASP agreed within 0.05 eV on a centre and 1 point on a share nine times in ten, but another choice of orbitals often changes a share by 10 to 60% of itself, and typically moves a centre by 0.1 eV, or by 0.3 for an early metal's d and 0.7 for a metal's p."}, "notes": ["Our DFT code projects the states on free atoms' orbitals, made orthogonal by Löwdin's method, and our own script averages over energy, so counts and shares are approximate.", "A shell's centre is the mean energy of the middle 80% of its filled states, over all its element's atoms, and its marks are the means around their 10% and 90% points. Its count includes its share of the bonds, so a formally empty shell has one too.", "What a shell has below the lowest energy that is counted, as in the 2s bands of N, O and F, is left out, so its count can be short.", "Energies are from the valence-band top, and states are counted down to −12 eV, or −17 for Sn 5s. A shell may have gaps between its marks, so its centre is a mean and needn't be a level. Weight in a distant band can pull a mark far out, and the centre too.", "The shares of the highest filled and the lowest empty state are means over any states that are degenerate with them. Those within 0.3 eV can differ, since a flatter band nearby can outweigh that state.", "The rest of the states lies in shells that aren't named, such as most elements' outer s, or in no orbital, as between the atoms.", "These states are calculated without spin–orbit coupling, which would split Sn 5p.", "The remaining notes are on the crystal's structure and ground state.", "The gap in r²SCAN is typically 20 to 30% too narrow, by our tests."], "values": {"filled_shells": {"Sn 5s": {"electrons_per_atom": 1.7, "centre_eV": -4.08, "lower_mark_eV": -8.0, "upper_mark_eV": -0.3}, "Sn 5p": {"electrons_per_atom": 1.1, "centre_eV": -3.31, "lower_mark_eV": -6.7, "upper_mark_eV": -0.6}, "B 2p": {"electrons_per_atom": 1.1, "centre_eV": -6.65, "lower_mark_eV": -9.0, "upper_mark_eV": -3.8}, "O 2p": {"electrons_per_atom": 4.9, "centre_eV": -4.48, "lower_mark_eV": -8.4, "upper_mark_eV": -1.8}}, "shares_within_0.3_eV_of_the_valence_band_top_percent": {"Sn 5s": 43, "O 2p": 38, "Sn 5p": 15, "B 2p": 1, "the rest": 2}, "shares_within_0.3_eV_of_the_conduction_band_bottom_percent": {"Sn 5p": 72, "O 2p": 11, "Sn 5s": 3, "B 2p": 1, "the rest": 13}, "shares_of_the_highest_filled_state_percent": {"Sn 5s": 45, "O 2p": 38, "Sn 5p": 14, "B 2p": 2, "the rest": 2}, "shares_of_the_lowest_empty_state_percent": {"Sn 5p": 72, "O 2p": 10, "Sn 5s": 3, "B 2p": 2, "the rest": 13}}, "structure": {"cell": {"a": 6.851, "b": 7.158, "c": 7.808, "alpha": 76.76, "beta": 77.17, "gamma": 72.99}, "sites": [["Sn", "1a", 0, 0, 0], ["Sn", "1a", 0.003, 0.0504, 0.5154], ["Sn", "1a", 0.1807, 0.5266, 0.3263], ["Sn", "1a", 0.5665, 0.9472, 0.8605], ["Sn", "1a", 0.6698, 0.468, 0.648], ["Sn", "1a", 0.7456, 0.4684, 0.179], ["B", "1a", 0.0379, 0.6313, 0.7962], ["B", "1a", 0.1864, 0.2974, 0.6969], ["B", "1a", 0.1968, 0.3375, 1.0013], ["B", "1a", 0.4974, 0.8446, 0.3984], ["B", "1a", 0.5226, 0.1455, 0.1619], ["B", "1a", 0.533, 0.1466, 0.4837], ["O", "1a", 0.0143, 0.259, 0.0804], ["O", "1a", 0.0453, 0.1679, 0.7296], ["O", "1a", 0.0676, 0.5101, 0.6732], ["O", "1a", 0.1181, 0.5547, 0.9507], ["O", "1a", 0.3061, 0.2517, 0.8409], ["O", "1a", 0.3227, 0.2792, 0.521], ["O", "1a", 0.3335, 0.3052, 0.1322], ["O", "1a", 0.4745, 0.9525, 0.2322], ["O", "1a", 0.5006, 0.6479, 0.4407], ["O", "1a", 0.5268, 0.9387, 0.5238], ["O", "1a", 0.6173, 0.2021, 0.2935], ["O", "1a", 0.6654, 0.1646, 0.6024], ["O", "1a", 0.6719, 0.1241, 0.9962], ["O", "1a", 0.903, 0.4072, 0.4052], ["O", "1a", 0.9259, 0.8256, 0.7657]], "relaxed_in": "r²SCAN", "starting_structure": "a guess, made by putting other elements into another crystal's structure, and relaxing or resizing it with learned potentials"}, "ground_state": {"method": "r²SCAN", "program": "our DFT code", "energy_above_hull_meV_per_atom": 31, "magnetic_order": "none"}, "run_times": {"this_property": ["Our DFT code, r²SCAN single point with density of states (27 atoms, 4×4×4 k-mesh, 648-point k-mesh for the density of states): 3.0 min on 16 vCPUs (AMD EPYC)."]}}